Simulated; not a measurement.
{"material": "I-42d AgInS₂(110) on P2₁/c Pb₂O₃(10-1)", "family": "junctions of semiconductors and insulators", "design": {"substrate": "Pb2O3", "film": "AgInS2", "fit": 1}, "method": "One abrupt interface between two stoichiometric slabs in vacuum, at 0 K, with the film strained to the substrate. Indices are on the axes of each space group's standard setting. Each crystal was relaxed beforehand in r²SCAN+rVV10 in VASP. The learned potential PET-MAD ranked its faces and endings, and with D3 chose the arrangement, and but for magnetic metals and some other magnets set the film's thinning and inner displacements and each slab's far face, which DFT holds as they are. r²SCAN+rVV10 in our DFT code (PAW, 480 eV, dipole correction) relaxed up to 6 Å on each side of the interface, and the same atoms of each slab alone, for up to three pairs of endings. The values are those of the pair with the highest work of separation less the cost of its two cuts, which is the potential's less what the bare slabs gain in DFT. Band edges are those of the unstrained bulk crystals in HSE06, plus any spin–orbit shift from r²SCAN in VASP, lined up by the atoms' potentials in each slab's middle, and followed to the interface along any field there.", "check_against_measurements": {"summary": "The valence offsets were compared with published measurements on 103 pairs, whatever face was measured, and the conduction offsets on 40, many of them derived from measured gaps. They were 0.91 and 0.93 eV off (root mean square). Half of the valence offsets were within 0.38 eV, but 19 missed by over 1 eV, and the worst by 3.9 eV. Sorted afterwards, those with a face that is said to be made neutral by a partly filled plane, or with a warning of a field, did no better than predicting no change, and those with a gap of over 6 eV were about 1.2 eV off. The work and the dipole are unchecked. About a fifth of the library was added after this comparison: most of its magnets, ordered alloys and semimetals, every crystal of over 24 atoms, and those with Pr, Nd or a noble gas.", "properties": {"valence offset": {"bar": "missed, with a mean error in a change of 0.92 eV, against a bar of 0.35 and 1.76 for predicting no change", "least_change_taken_as_resolved": "0.95 eV"}, "conduction offset": {"bar": "missed, with a mean error in a change of 0.70 eV, against a bar of 0.35 and 1.42 for predicting no change", "least_change_taken_as_resolved": "0.95 eV"}}}, "known_limit": "Our DFT code often warns that a k-mesh, which is shifted off Γ, lacks the crystal's symmetry. For 107 bulk crystals with that warning, the HSE06 gaps were within 0.1 eV of VASP's. Its effect on the slabs is untested.", "warnings": ["Nothing tests how far the two crystals would react in time, or whether this interface could be grown. Other faces, endings or oxygen contents can give very different values."], "substrate": {"formula": "Pb2O3", "space_group": "P2_1/c", "lattice_lengths_A": [7.562, 5.659, 7.824], "face": "(10-1)", "cells_in_the_ending": 1, "outer_planes_before_relaxing": "O, O₂ at 0.5 Å, Pb₂ at 1.1 Å, Pb₂ at 1.5 Å", "on_the_relaxed_bare_face": "each element's outermost atom lies at a depth of 0.0 Å for O and 0.9 Å for Pb", "hse06_gap_eV": 1.99, "r2scan_rvv10_gap_without_spin_orbit_coupling_eV": 1.41, "spin_orbit_coupling_included": true, "bare_ionisation_energy_eV": 6.59, "bare_electron_affinity_eV": 4.6}, "film": {"formula": "AgInS2", "space_group": "I-42d", "lattice_lengths_A": [5.877, 5.877, 11.228], "face": "(110)", "cells_in_the_ending": 1, "outer_planes_before_relaxing": "AgInS₂, AgInS₂ at 2.1 Å", "on_the_relaxed_bare_face": "each element's outermost atom lies at a depth of 0.0 Å for S, 1.0 Å for In and 1.0 Å for Ag", "note": "The lattice lengths are the unstrained crystal's, and the bare levels the strained film's.", "hse06_gap_eV": 1.45, "r2scan_rvv10_gap_without_spin_orbit_coupling_eV": 0.78, "spin_orbit_coupling_included": true, "bare_ionisation_energy_eV": 6.34, "bare_electron_affinity_eV": 4.89}, "fit": "2 cells of AgInS₂(110) on 2 of Pb₂O₃(10-1), with [1-10] along [101], in 96.1 Å² and 228 atoms; the film is strained by +2.2% and +0.8% in the plane and −1.4% along its normal", "values": {"valence_offset_eV": 0.46, "conduction_offset_eV": -0.07, "work_of_separation_J_per_m2": 0.88, "shortest_distance_across_A": 1.61, "interface_dipole_eV": 0.22, "alignment": "between types I and II, as the two conduction edges are nearly level"}, "standard_errors": {}, "definitions": {"valence_offset_eV": "The film's valence edge less the substrate's.", "conduction_offset_eV": "The film's conduction edge less the substrate's.", "work_of_separation_J_per_m2": "The energy to part the interface into two relaxed slabs, with the film still strained.", "shortest_distance_across_A": "The shortest distance between an atom of the substrate and one of the film.", "interface_dipole_eV": "How far joining raises the film's levels against the substrate's, from where a common vacuum level puts them."}, "search": ["the learned potential PET-MAD, with D3's dispersion, relaxed 32 placings, and has a work of separation of 0.91 J/m² for this one", "Pb₂O₃ ends, before relaxing and in one cell of its face, in O, O₂ at 0.5 Å, Pb₂ at 1.1 Å, Pb₂ at 1.5 Å", "AgInS₂ ends, before relaxing and in one cell of its face, in AgInS₂, AgInS₂ at 2.1 Å"], "other_endings": [], "bonding": "shortest distance across 1.61 Å (S–O, the film's atom first); contacts within 1.17 times their covalent radii and 0.7 Å of both atoms' shortest: S–O 2.1 per nm² at 1.61–1.66 Å, In–O 2.1 per nm² at 2.06–2.08 Å, Ag–O 2.1 per nm² at 2.27–2.31 Å", "structure": {"cell_A": [[0.0, 8.49, 0.0], [-11.317, 0.0, 0.0], [0.0, 0.0, 57.6]], "symbols": "O O O Pb Pb Pb Pb O O O O O O Pb Pb Pb Pb O O O O O O Pb Pb Pb Pb O O O O O O Pb Pb Pb Pb O O O O O O Pb Pb Pb Pb O O O O O O Pb Pb Pb Pb O O O O O O Pb Pb Pb Pb O O O O O O Pb Pb Pb Pb O O O O O O Pb Pb Pb Pb O O O O O O Pb Pb Pb Pb O O O O O O Pb Pb Pb Pb O O O O O O Pb Pb Pb Pb O O O O O O Pb Pb Pb Pb O O O O O O Pb Pb Pb Pb O O O S Ag In S S Ag In S S Ag In S S Ag In S S Ag In S S Ag In S S Ag In S S Ag In S S Ag In S S Ag In S S Ag In S S Ag In S S Ag In S S Ag In S S Ag In S S Ag In S S Ag In S S Ag In S S Ag In S S Ag In S S Ag In S S Ag In S", "substrate_atoms": 140, "positions_from_the_learned_potential_A": [[-3.43, 5.74, 6.89], [-0.67, 4.03, 7.12], [-3.62, 2.29, 7.44], [-1.53, 1.86, 7.84], [-1.59, 5.79, 7.91], [-4.38, 4.14, 8.01], [-4.35, 7.99, 7.99], [-2.13, 7.78, 8.51], [-5.36, 6.04, 8.91], [-2.62, 4.65, 9.41], [-5.31, 3.17, 9.8], [-2.24, 1.76, 10.16], [-4.9, 0.1, 10.28], [-1.41, 8.08, 10.86], [-1.43, 3.64, 10.97], [-4.21, 1.86, 11.23], [-4.19, 5.86, 11.31], [-0.73, 5.43, 11.82], [-3.35, 3.71, 12.01], [-0.38, 2.35, 12.42], [-3.21, 0.83, 12.97], [-0.52, 7.97, 13.39], [-3.55, 6.28, 13.64], [-1.36, 5.81, 14.1], [-1.39, 1.36, 14.12], [-4.27, 8.08, 14.48], [-4.3, 3.63, 14.51], [-2.11, 3.16, 14.97], [-5.14, 1.46, 15.21], [-2.45, 0.11, 15.63], [-5.28, 7.08, 16.18], [-2.31, 5.73, 16.6], [-4.94, 4.04, 16.85], [-1.47, 3.57, 17.3], [-1.44, 7.61, 17.33], [-4.22, 5.84, 17.69], [-4.19, 1.39, 17.72], [-0.72, 0.91, 18.17], [-3.35, 7.71, 18.42], [-0.38, 6.36, 18.84], [-3.21, 4.84, 19.39], [-0.52, 3.49, 19.81], [-3.55, 1.8, 20.05], [-1.36, 1.32, 20.51], [-1.39, 5.36, 20.54], [-4.27, 3.6, 20.9], [-4.3, 7.64, 20.92], [-2.11, 7.16, 21.38], [-5.14, 5.47, 21.63], [-2.45, 4.12, 22.04], [-5.28, 2.6, 22.59], [-2.31, 1.25, 23.01], [-4.91, 8.01, 23.29], [-1.5, 7.61, 23.63], [-1.43, 3.13, 23.7], [-4.23, 1.33, 24.15], [-4.16, 5.47, 24.0], [-0.69, 4.98, 24.48], [-3.34, 3.21, 24.83], [-0.34, 1.99, 25.28], [-3.29, 0.42, 25.94], [-0.35, 7.7, 26.35], [-3.39, 5.62, 26.35], [-1.19, 5.37, 26.68], [-1.44, 1.02, 26.94], [-4.21, 7.45, 27.55], [-4.06, 3.45, 27.04], [-1.92, 2.97, 27.66], [-5.23, 1.22, 28.32], [-2.25, 8.25, 28.48], [-9.09, 5.74, 6.89], [-6.33, 4.03, 7.12], [-9.28, 2.29, 7.44], [-7.19, 1.86, 7.84], [-7.25, 5.79, 7.91], [-10.04, 4.14, 8.01], [-10.01, 7.99, 7.99], [-7.79, 7.78, 8.51], [-11.02, 6.04, 8.91], [-8.28, 4.65, 9.41], [-10.97, 3.17, 9.8], [-7.9, 1.76, 10.16], [-10.55, 0.1, 10.28], [-7.07, 8.08, 10.86], [-7.09, 3.64, 10.97], [-9.87, 1.86, 11.23], [-9.85, 5.86, 11.31], [-6.38, 5.43, 11.82], [-9.0, 3.71, 12.01], [-6.04, 2.35, 12.42], [-8.87, 0.83, 12.97], [-6.18, 7.97, 13.39], [-9.21, 6.28, 13.64], [-7.02, 5.81, 14.1], [-7.05, 1.36, 14.12], [-9.93, 8.08, 14.48], [-9.96, 3.63, 14.51], [-7.77, 3.16, 14.97], [-10.8, 1.46, 15.21], [-8.11, 0.11, 15.63], [-10.94, 7.08, 16.18], [-7.97, 5.73, 16.6], [-10.6, 4.04, 16.85], [-7.13, 3.57, 17.3], [-7.1, 7.61, 17.33], [-9.88, 5.84, 17.69], [-9.85, 1.39, 17.72], [-6.38, 0.91, 18.17], [-9.0, 7.71, 18.42], [-6.04, 6.36, 18.84], [-8.87, 4.84, 19.39], [-6.18, 3.49, 19.81], [-9.21, 1.8, 20.05], [-7.02, 1.32, 20.51], [-7.05, 5.36, 20.54], [-9.93, 3.6, 20.9], [-9.96, 7.64, 20.92], [-7.77, 7.16, 21.38], [-10.8, 5.47, 21.63], [-8.11, 4.12, 22.04], [-10.94, 2.6, 22.59], [-7.97, 1.25, 23.01], [-10.6, 8.02, 23.32], [-7.11, 7.58, 23.67], [-7.07, 3.15, 23.72], [-9.87, 1.36, 24.09], [-9.82, 5.49, 23.94], [-6.36, 4.99, 24.59], [-8.98, 3.29, 24.84], [-6.03, 2.0, 25.31], [-9.09, 0.79, 26.09], [-6.28, 7.65, 26.06], [-9.19, 5.79, 26.43], [-6.95, 5.57, 26.75], [-7.05, 0.94, 26.95], [-9.83, 7.6, 27.42], [-9.79, 3.26, 27.0], [-7.71, 2.83, 27.92], [-10.79, 1.08, 28.51], [-8.02, 8.05, 28.39], [-5.48, 1.01, 50.71], [-6.42, 3.05, 49.71], [-0.74, 3.31, 49.71], [-5.43, 5.37, 50.21], [-2.71, 3.14, 48.25], [-4.34, 1.03, 48.47], [-3.97, 5.26, 48.23], [-8.4, 3.19, 48.15], [-5.46, 5.27, 46.23], [-1.14, 3.2, 46.18], [-6.87, 3.23, 46.19], [-5.48, 1.16, 46.16], [-8.3, 3.27, 44.17], [-4.0, 5.35, 44.15], [-4.03, 1.09, 44.14], [-2.66, 3.17, 44.1], [-5.48, 1.04, 42.14], [-6.83, 3.22, 42.08], [-1.2, 3.22, 42.09], [-5.47, 5.4, 42.06], [-2.64, 3.27, 40.08], [-4.0, 1.1, 40.05], [-4.03, 5.34, 40.04], [-8.31, 3.17, 40.0], [-5.48, 5.29, 38.04], [-1.17, 3.22, 37.98], [-6.86, 3.22, 38.0], [-5.47, 1.15, 37.96], [-8.3, 3.27, 35.98], [-4.0, 5.35, 35.96], [-4.03, 1.09, 35.95], [-2.66, 3.17, 35.9], [-5.42, 1.02, 33.88], [-6.88, 3.07, 33.86], [-1.2, 3.21, 33.9], [-5.55, 5.32, 33.91], [-2.52, 3.37, 31.79], [-3.86, 1.27, 31.72], [-4.13, 5.27, 31.91], [-8.42, 3.34, 31.83], [-5.44, 5.07, 29.83], [-6.72, 7.18, 30.06], [-6.98, 3.11, 29.85], [-5.61, 1.04, 29.92], [-11.14, 5.25, 50.71], [-0.76, 7.29, 49.71], [-6.4, 7.56, 49.71], [-11.09, 1.13, 50.21], [-8.36, 7.38, 48.25], [-10.0, 5.27, 48.47], [-9.63, 1.02, 48.23], [-2.74, 7.43, 48.15], [-11.12, 1.02, 46.23], [-6.8, 7.44, 46.18], [-1.21, 7.48, 46.19], [-11.14, 5.4, 46.16], [-2.64, 7.52, 44.17], [-9.66, 1.1, 44.15], [-9.69, 5.34, 44.14], [-8.31, 7.41, 44.1], [-11.14, 5.29, 42.14], [-1.17, 7.47, 42.08], [-6.86, 7.46, 42.09], [-11.13, 1.15, 42.06], [-8.3, 7.52, 40.08], [-9.66, 5.35, 40.05], [-9.69, 1.09, 40.04], [-2.66, 7.41, 40.0], [-11.14, 1.04, 38.04], [-6.83, 7.47, 37.98], [-1.2, 7.46, 38.0], [-11.13, 5.4, 37.96], [-2.64, 7.52, 35.98], [-9.66, 1.1, 35.96], [-9.69, 5.34, 35.95], [-8.31, 7.41, 35.9], [-11.16, 5.28, 33.96], [-1.13, 7.48, 33.92], [-6.81, 7.45, 33.95], [-11.13, 1.16, 33.81], [-8.33, 7.51, 32.0], [-9.91, 5.45, 31.79], [-9.54, 1.14, 31.91], [-2.83, 7.39, 31.99], [-11.28, 1.31, 30.05], [-1.12, 3.79, 29.69], [-1.27, 7.61, 30.14], [-10.95, 5.89, 29.57]], "relaxed_positions_A": [[-3.43, 5.74, 6.89], [-0.67, 4.03, 7.12], [-3.62, 2.29, 7.44], [-1.53, 1.86, 7.84], [-1.59, 5.79, 7.91], [-4.38, 4.14, 8.01], [-4.35, 7.99, 7.99], [-2.13, 7.78, 8.51], [-5.36, 6.04, 8.91], [-2.62, 4.65, 9.41], [-5.31, 3.17, 9.8], [-2.24, 1.76, 10.16], [-4.9, 0.1, 10.28], [-1.41, 8.08, 10.86], [-1.43, 3.64, 10.97], [-4.21, 1.86, 11.23], [-4.19, 5.86, 11.31], [-0.73, 5.43, 11.82], [-3.35, 3.71, 12.01], [-0.38, 2.35, 12.42], [-3.21, 0.83, 12.97], [-0.52, 7.97, 13.39], [-3.55, 6.28, 13.64], [-1.36, 5.81, 14.1], [-1.39, 1.36, 14.12], [-4.27, 8.08, 14.48], [-4.3, 3.63, 14.51], [-2.11, 3.16, 14.97], [-5.14, 1.46, 15.21], [-2.45, 0.11, 15.63], [-5.28, 7.08, 16.18], [-2.31, 5.73, 16.6], [-4.94, 4.04, 16.85], [-1.47, 3.57, 17.3], [-1.44, 7.61, 17.33], [-4.22, 5.84, 17.69], [-4.19, 1.39, 17.72], [-0.72, 0.91, 18.17], [-3.35, 7.71, 18.42], [-0.38, 6.36, 18.84], [-3.21, 4.84, 19.39], [-0.52, 3.49, 19.81], [-3.55, 1.8, 20.05], [-1.36, 1.32, 20.51], [-1.39, 5.36, 20.54], [-4.27, 3.6, 20.9], [-4.3, 7.64, 20.92], [-2.11, 7.16, 21.38], [-5.14, 5.47, 21.63], [-2.45, 4.12, 22.04], [-5.28, 2.6, 22.59], [-2.31, 1.25, 23.01], [-4.97, 8.07, 23.2], [-1.46, 7.59, 23.7], [-1.42, 3.14, 23.72], [-4.22, 1.31, 24.14], [-4.17, 5.49, 24.05], [-0.68, 4.98, 24.52], [-3.37, 3.23, 24.79], [-0.33, 2.03, 25.28], [-3.34, 0.44, 25.94], [-0.5, 7.71, 25.97], [-3.38, 5.63, 26.34], [-1.19, 5.59, 26.74], [-1.42, 0.91, 26.87], [-4.2, 7.43, 27.54], [-4.1, 3.42, 27.01], [-2.06, 2.74, 27.65], [-5.18, 1.24, 28.27], [-2.04, 7.83, 28.29], [-9.09, 5.74, 6.89], [-6.33, 4.03, 7.12], [-9.28, 2.29, 7.44], [-7.19, 1.86, 7.84], [-7.25, 5.79, 7.91], [-10.04, 4.14, 8.01], [-10.01, 7.99, 7.99], [-7.79, 7.78, 8.51], [-11.02, 6.04, 8.91], [-8.28, 4.65, 9.41], [-10.97, 3.17, 9.8], [-7.9, 1.76, 10.16], [-10.55, 0.1, 10.28], [-7.07, 8.08, 10.86], [-7.09, 3.64, 10.97], [-9.87, 1.86, 11.23], [-9.85, 5.86, 11.31], [-6.38, 5.43, 11.82], [-9.0, 3.71, 12.01], [-6.04, 2.35, 12.42], [-8.87, 0.83, 12.97], [-6.18, 7.97, 13.39], [-9.21, 6.28, 13.64], [-7.02, 5.81, 14.1], [-7.05, 1.36, 14.12], [-9.93, 8.08, 14.48], [-9.96, 3.63, 14.51], [-7.77, 3.16, 14.97], [-10.8, 1.46, 15.21], [-8.11, 0.11, 15.63], [-10.94, 7.08, 16.18], [-7.97, 5.73, 16.6], [-10.6, 4.04, 16.85], [-7.13, 3.57, 17.3], [-7.1, 7.61, 17.33], [-9.88, 5.84, 17.69], [-9.85, 1.39, 17.72], [-6.38, 0.91, 18.17], [-9.0, 7.71, 18.42], [-6.04, 6.36, 18.84], [-8.87, 4.84, 19.39], [-6.18, 3.49, 19.81], [-9.21, 1.8, 20.05], [-7.02, 1.32, 20.51], [-7.05, 5.36, 20.54], [-9.93, 3.6, 20.9], [-9.96, 7.64, 20.92], [-7.77, 7.16, 21.38], [-10.8, 5.47, 21.63], [-8.11, 4.12, 22.04], [-10.94, 2.6, 22.59], [-7.97, 1.25, 23.01], [-10.6, 8.07, 23.23], [-7.13, 7.58, 23.68], [-7.07, 3.15, 23.73], [-9.88, 1.34, 24.14], [-9.79, 5.48, 24.05], [-6.35, 4.97, 24.56], [-8.99, 3.26, 24.82], [-6.01, 2.01, 25.31], [-9.04, 0.66, 26.05], [-6.12, 7.64, 25.88], [-9.14, 5.67, 26.39], [-6.94, 5.7, 26.81], [-7.03, 0.88, 26.88], [-9.84, 7.51, 27.63], [-9.76, 3.38, 27.04], [-7.72, 2.74, 27.92], [-10.94, 1.29, 28.56], [-7.66, 7.8, 28.16], [-5.58, 1.01, 50.75], [-6.51, 3.05, 49.75], [-0.84, 3.31, 49.75], [-5.52, 5.37, 50.25], [-2.8, 3.14, 48.29], [-4.44, 1.03, 48.52], [-4.07, 5.26, 48.28], [-8.5, 3.19, 48.19], [-5.56, 5.27, 46.27], [-1.24, 3.2, 46.22], [-6.97, 3.23, 46.23], [-5.58, 1.16, 46.2], [-8.4, 3.27, 44.22], [-4.1, 5.34, 44.19], [-4.12, 1.09, 44.18], [-2.75, 3.16, 44.14], [-5.58, 1.04, 42.18], [-6.92, 3.22, 42.12], [-1.3, 3.21, 42.13], [-5.57, 5.4, 42.1], [-2.74, 3.27, 40.12], [-4.1, 1.1, 40.09], [-4.12, 5.34, 40.08], [-8.41, 3.16, 40.04], [-5.58, 5.29, 38.08], [-1.27, 3.22, 38.03], [-6.95, 3.21, 38.04], [-5.57, 1.15, 38.0], [-8.4, 3.27, 36.02], [-4.1, 5.34, 36.0], [-4.12, 1.09, 35.99], [-2.75, 3.16, 35.95], [-5.54, 1.02, 33.94], [-6.95, 3.14, 33.9], [-1.28, 3.21, 33.95], [-5.64, 5.35, 33.96], [-2.74, 3.28, 31.96], [-3.94, 1.1, 31.9], [-4.21, 5.27, 31.95], [-8.43, 3.25, 31.81], [-5.47, 5.08, 29.84], [-6.63, 7.28, 30.15], [-6.98, 3.09, 29.83], [-5.52, 1.09, 29.89], [-11.24, 5.25, 50.75], [-0.85, 7.29, 49.75], [-6.5, 7.56, 49.75], [-11.18, 1.12, 50.25], [-8.46, 7.38, 48.29], [-10.09, 5.27, 48.52], [-9.72, 1.02, 48.28], [-2.84, 7.43, 48.19], [-11.22, 1.02, 46.27], [-6.9, 7.44, 46.22], [-1.31, 7.47, 46.23], [-11.24, 5.4, 46.2], [-2.74, 7.52, 44.22], [-9.76, 1.1, 44.19], [-9.78, 5.34, 44.18], [-8.41, 7.41, 44.14], [-11.24, 5.29, 42.18], [-1.27, 7.47, 42.12], [-6.95, 7.46, 42.13], [-11.23, 1.15, 42.1], [-8.4, 7.52, 40.12], [-9.76, 5.34, 40.09], [-9.78, 1.09, 40.08], [-2.75, 7.41, 40.04], [-11.24, 1.04, 38.08], [-6.92, 7.47, 38.03], [-1.3, 7.46, 38.04], [-11.23, 5.4, 38.0], [-2.74, 7.52, 36.02], [-9.76, 1.1, 36.0], [-9.78, 5.34, 35.99], [-8.41, 7.41, 35.95], [-11.23, 5.28, 34.0], [-1.23, 7.46, 33.95], [-6.94, 7.46, 33.95], [-11.22, 1.14, 33.85], [-8.39, 7.51, 31.95], [-9.86, 5.43, 31.87], [-9.68, 1.13, 31.89], [-2.82, 7.33, 31.94], [-11.47, 1.18, 30.08], [-1.53, 3.48, 29.73], [-1.19, 7.3, 30.09], [-11.17, 5.31, 29.78]], "largest_force_eV_per_A": 0.059}, "run_times": ["structure search with the learned potential PET-MAD and D3 (228 atoms): 622 s on 16 vCPUs (AMD EPYC).", "r²SCAN+rVV10 potentials and edges of a bulk crystal in our DFT code, 2 runs (8 to 20 atoms): 7 to 25 s each on 16 vCPUs (AMD EPYC, Intel Xeon).", "HSE06 band edges of a bulk crystal in our DFT code (20 atoms): 13 s on 60 vCPUs (AMD EPYC).", "HSE06 band edges of a bulk crystal in our DFT code (8 atoms): 20 s on 16 vCPUs (AMD EPYC).", "r²SCAN+rVV10 relaxation of a slab in our DFT code, 3 runs (88 to 228 atoms): 102 to 2,083 s each on 16 vCPUs (Intel Xeon).", "r²SCAN+rVV10 single point of a slab in our DFT code (228 atoms): 488 s on 60 vCPUs (Intel Xeon).", "r²SCAN+rVV10 single point of a slab in our DFT code, 2 runs (88 to 140 atoms): 44 to 111 s each on 16 vCPUs (AMD EPYC)."]}